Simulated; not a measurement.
{"subject": "Diffusion of H along the coincidence interface of Cu(111) with C-terminated 3C-SiC(-1-1-1)", "series": ["Solutes and the host's own atoms diffusing along the coincidence interface of Cu(111) with C-terminated 3C-SiC(-1-1-1), in which the moving element changes", "Diffusion of H along interfaces of Cu (fcc), in which the liner or cap changes"], "method": "Plane-wave PAW r²SCAN, at a cutoff of 510 eV, with no spin–orbit coupling, zero-point energy, tunnelling or entropy. The periodic cell has 163 sites and one defect, 9.1 Å from its images. Its size is fixed, as are the atoms at its second interface, 14.4 Å away through the Cu and 10.3 Å on the other side. The perfect crystal's cell has 108 sites, and meshes that are about as dense. A learned potential proposed the defect's forms and the hops between them, some of several atoms at once, from 4.5 Å into the Cu, where heights are negative, to 1.0 Å beyond the interface. The guest wasn't tried on the sites of the SiC or inside that, where it may lie lower. An optimiser of ours then relaxed on r²SCAN's forces the forms that might be lowest, and the forms and saddles of the lowest routes, aiming at 0.03 eV/Å, on 6 k-points and with a Gaussian smearing of 0.25 eV. Those runs had no spin. Hops in which atoms pass from site to site in a ring round the cell were left out. Each relaxed hop was traced from end to end, in steps that move no atom by more than about 0.7 Å, so a short one may have no points but its ends and its top. No frequencies were calculated. Each energy is a single point on 34 k-points, with a search for lower electronic states, extrapolated from a smearing of 0.15 eV. There the program solves a few k-points and interpolates to the rest, and the search's trials take a coarser mesh. The other methods are such single points on r²SCAN's deciding structures, on 34 k-points, scaled to their own volume of Cu: PBEsol (480 eV, lengths × 0.9964) and RPBE (480 eV, lengths × 1.0269). Lengths, charges and moments are r²SCAN's. A route is a chain of hops that carries H on without end, at least partly along the named direction, and its migration barrier is its highest point over that defect's lowest form. Each activation energy counts from the lowest state in its own cell, so where the interface binds the mover it can have a higher one than the crystal and still carry more. An activation energy adds the cost of forming that defect from the lowest state of H in the same cell, with the host's atoms taken from or given to the perfect crystal. H was made to travel only as an interstitial.", "known_errors": "In random cases without a gap, a second search, twice as hard and on another potential, changed the easiest direction's value by 0.03 eV on average (2% of the mean value), and by over 0.1 eV in 4 of 32, and the other direction's by 0.02 eV on average (1% of the mean value), and by over 0.1 eV in 3 of 32. In tests, mostly of metals' grain boundaries, a new search in a cell of about twice the area changed the easiest direction's value by 0.15 eV on average (8% of the mean value), and by over 0.1 eV in 7 of 12, and the other direction's by 0.13 eV on average (6% of the mean value), and by over 0.1 eV in 3 of 11. One ordered boundary or interface at 0 K isn't a real one, which is more disordered and has many routes.", "lab_check": "This sort missed its lab check, of activation energies along wires' interfaces. Differences between liners or caps were off by 0.39 eV, or 128% of their measured size. Real liners and caps are often amorphous, and ours are crystals.", "clean_interface": {"method": "r²SCAN", "surface_cells_of_wire_and_partner": [13, 9], "angle_between_their_shortest_lattice_vectors_deg": 13.9, "wire_strain_percent": 0, "partner_principal_strains_percent": [-1.4, -1.4], "wire_thickness_A": 14.4, "partner_thickness_A": 10.3, "wire_atoms_in_a_full_layer": 13, "wire_atoms_added_at_the_interface": 0, "wires_outer_layers": [{"atoms": 13, "spacing_from_the_partners_first_layer_A": 1.86}], "pairs_across_the_interface": {"Cu-C": {"shortest_A": 1.98, "within_2.5_A": {"pairs_per_nm2": 26.4, "mean_A": 2.25}}, "Cu-Si": {"shortest_A": 2.51, "within_2.92_A": {"pairs_per_nm2": 16.7, "mean_A": 2.69}}}, "work_of_separation_J_m2": 3.07, "work_of_parting_one_layer_within_the_wire_J_m2": 3.39, "found_by": "learned potentials' searches over translations and the number of the wire's atoms, with the lowest forms relaxed in r²SCAN. The orientation and termination were chosen, and the interface was kept sharp."}, "in_the_perfect_crystal": [{"defect": "H on a site", "searched": {"PET-MAD": {"starts": 5, "forms": 1}, "r²SCAN": {"forms": 1}}, "forms": [{"form": "A", "H": {"neighbours_A": {"Cu": [1.69, 1.69, 1.69]}, "next_atom_beyond_those_A": 2.79, "Voronoi_volume_A3": 10.0, "from_the_nearest_Cu_site_A": 1.2, "Bader_charge_e": -0.24}, "over_the_lowest_form_eV": {"r²SCAN": 0.0}}], "lowest_form_over_the_lowest_state_of_H_here_eV": {"r²SCAN": 0.96, "PBEsol": 1.08, "RPBE": 0.84}}, {"defect": "H as an interstitial", "searched": {"PET-MAD": {"starts": 23, "forms": 2, "paths": 8}, "r²SCAN": {"forms": 2, "paths": 1}}, "forms": [{"form": "A", "H": {"neighbours_A": {"Cu": [1.83, 1.83, 1.83, 1.83, 1.83, 1.83]}, "next_atom_beyond_those_A": 3.11, "Voronoi_volume_A3": 6.1, "Bader_charge_e": -0.28}, "over_the_lowest_form_eV": {"r²SCAN": 0.0}}, {"form": "B", "H": {"neighbours_A": {"Cu": [1.64, 1.64, 1.64, 1.64]}, "next_atom_beyond_those_A": 2.98, "Voronoi_volume_A3": 7.0, "Bader_charge_e": -0.3}, "over_the_lowest_form_eV": {"r²SCAN": 0.21}}], "lowest_form_over_the_lowest_state_of_H_here_eV": {"r²SCAN": 0.0, "PBEsol": 0.0, "RPBE": 0.0}, "main_hops": [{"hop": 1, "between_forms": ["A", "B"], "atoms_that_move_A": [["H", 1.54]], "H_at_the_top": {"neighbours_A": {"Cu": [1.59, 1.59, 1.59]}, "next_atom_beyond_those_A": 2.13, "Voronoi_volume_A3": 6.9, "Bader_charge_e": -0.27}, "top_over_its_two_ends_eV": {"r²SCAN": [0.36, 0.15]}, "top_over_the_lowest_form_eV": {"r²SCAN": 0.36}}], "lowest_route_in_any_direction": {"hops_in_a_repeat": 2, "repeat_A": 2.53, "highest_hop": 1, "migration_barrier_eV": {"r²SCAN": 0.36, "PBEsol": 0.4, "RPBE": 0.31}}}], "at_the_interface": [{"defect": "H on a site", "searched": {"PET-MAD": {"starts": 26, "forms": 10}, "r²SCAN": {"forms": 3}}, "forms": [{"form": "A", "H": {"height_A": -0.08, "neighbours_A": {"C": [1.1]}, "next_atom_beyond_those_A": 2.41, "Voronoi_volume_A3": 11.3, "from_the_nearest_Cu_site_A": 0.92, "Bader_charge_e": -0.0}, "over_the_lowest_form_eV": {"r²SCAN": 0.0}}, {"form": "B", "H": {"height_A": -0.09, "neighbours_A": {"C": [1.11]}, "next_atom_beyond_those_A": 2.18, "Voronoi_volume_A3": 10.8, "from_the_nearest_Cu_site_A": 1.06, "Bader_charge_e": -0.01}, "over_the_lowest_form_eV": {"r²SCAN": 0.02}}, {"form": "C", "H": {"height_A": -0.09, "neighbours_A": {"C": [1.11]}, "next_atom_beyond_those_A": 2.14, "Voronoi_volume_A3": 10.8, "from_the_nearest_Cu_site_A": 1.06, "Bader_charge_e": -0.02}, "over_the_lowest_form_eV": {"r²SCAN": 0.04}}], "lowest_form_over_the_lowest_state_of_H_here_eV": {"r²SCAN": 0.0, "PBEsol": 0.0, "RPBE": 0.0}}, {"defect": "H as an interstitial", "searched": {"PET-MAD": {"starts": 136, "forms": 35, "paths": 609}, "r²SCAN": {"forms": 10, "paths": 5, "further_tops_looked_at": 17}}, "forms": [{"form": "A", "H": {"height_A": 0.06, "neighbours_A": {"C": [1.13]}, "next_atom_beyond_those_A": 1.67, "Voronoi_volume_A3": 7.2, "Bader_charge_e": -0.08}, "over_the_lowest_form_eV": {"r²SCAN": 0.0}}, {"form": "B", "H": {"height_A": 0.05, "neighbours_A": {"C": [1.13]}, "next_atom_beyond_those_A": 1.67, "Voronoi_volume_A3": 7.2, "Bader_charge_e": -0.09}, "over_the_lowest_form_eV": {"r²SCAN": 0.01}}, {"form": "C", "H": {"height_A": -0.01, "neighbours_A": {"C": [1.14]}, "next_atom_beyond_those_A": 1.87, "Voronoi_volume_A3": 7.4, "Bader_charge_e": -0.1}, "over_the_lowest_form_eV": {"r²SCAN": 0.05}}, {"form": "D", "H": {"height_A": -1.97, "neighbours_A": {"Cu": [1.8, 1.81, 1.81, 1.82, 1.83, 1.89]}, "next_atom_beyond_those_A": 3.07, "Voronoi_volume_A3": 6.1, "Bader_charge_e": -0.29}, "over_the_lowest_form_eV": {"r²SCAN": 0.1}}, {"form": "E", "H": {"height_A": -1.99, "neighbours_A": {"Cu": [1.74, 1.79, 1.8, 1.82, 1.9, 1.93]}, "next_atom_beyond_those_A": 3.01, "Voronoi_volume_A3": 6.1, "Bader_charge_e": -0.28}, "over_the_lowest_form_eV": {"r²SCAN": 0.18}}, {"form": "F", "H": {"height_A": -2.54, "neighbours_A": {"Cu": [1.6, 1.64, 1.64, 1.64]}, "next_atom_beyond_those_A": 2.94, "Voronoi_volume_A3": 6.9, "Bader_charge_e": -0.32}, "over_the_lowest_form_eV": {"r²SCAN": 0.28}}, {"form": "G", "H": {"height_A": -2.04, "neighbours_A": {"Cu": [1.78, 1.78, 1.78, 1.9, 1.9, 1.9]}, "next_atom_beyond_those_A": 2.95, "Voronoi_volume_A3": 6.2, "Bader_charge_e": -0.26}, "over_the_lowest_form_eV": {"r²SCAN": 0.29}}, {"form": "H", "H": {"height_A": -2.48, "neighbours_A": {"Cu": [1.6, 1.63, 1.65, 1.67]}, "next_atom_beyond_those_A": 2.85, "Voronoi_volume_A3": 6.9, "Bader_charge_e": -0.31}, "over_the_lowest_form_eV": {"r²SCAN": 0.3}}, {"form": "I", "H": {"height_A": -2.36, "neighbours_A": {"Cu": [1.64, 1.66, 1.66, 1.66]}, "next_atom_beyond_those_A": 2.81, "Voronoi_volume_A3": 7.1, "Bader_charge_e": -0.3}, "over_the_lowest_form_eV": {"r²SCAN": 0.31}}], "lowest_form_over_the_lowest_state_of_H_here_eV": {"r²SCAN": 0.3, "PBEsol": 0.2, "RPBE": 0.3}, "main_hops": [{"hop": 1, "between_forms": ["E", "I"], "atoms_that_move_A": [["H", 1.56]], "H_at_the_top": {"height_A": -2.17, "neighbours_A": {"Cu": [1.6, 1.61, 1.62]}, "next_atom_beyond_those_A": 2.18, "Voronoi_volume_A3": 6.9, "Bader_charge_e": -0.27}, "top_over_its_two_ends_eV": {"r²SCAN": [0.27, 0.14]}, "top_over_the_lowest_form_eV": {"r²SCAN": 0.45}}, {"hop": 2, "between_forms": ["I", "G"], "atoms_that_move_A": [["H", 1.51]], "H_at_the_top": {"height_A": -2.15, "neighbours_A": {"Cu": [1.61, 1.62, 1.62]}, "next_atom_beyond_those_A": 2.22, "Voronoi_volume_A3": 6.9, "Bader_charge_e": -0.26}, "top_over_its_two_ends_eV": {"r²SCAN": [0.15, 0.17]}, "top_over_the_lowest_form_eV": {"r²SCAN": 0.46}}, {"hop": 3, "between_forms": ["F", "D"], "atoms_that_move_A": [["H", 1.6]], "H_at_the_top": {"height_A": -2.35, "neighbours_A": {"Cu": [1.57, 1.58, 1.58]}, "next_atom_beyond_those_A": 2.17, "Voronoi_volume_A3": 6.7, "Bader_charge_e": -0.29}, "top_over_its_two_ends_eV": {"r²SCAN": [0.19, 0.38]}, "top_over_the_lowest_form_eV": {"r²SCAN": 0.47}}, {"hop": 4, "between_forms": ["H", "D"], "atoms_that_move_A": [["H", 1.63]], "H_at_the_top": {"height_A": -2.29, "neighbours_A": {"Cu": [1.56, 1.57, 1.61]}, "next_atom_beyond_those_A": 2.17, "Voronoi_volume_A3": 6.8, "Bader_charge_e": -0.28}, "top_over_its_two_ends_eV": {"r²SCAN": [0.19, 0.39]}, "top_over_the_lowest_form_eV": {"r²SCAN": 0.49}}], "lowest_route_along_[-101]": {"hops_in_a_repeat": 10, "repeat_A": {"[-101]": 6.32, "[1-21]": 6.57}, "highest_hop": 4, "migration_barrier_eV": {"r²SCAN": 0.49, "PBEsol": 0.37, "RPBE": 0.51}}, "lowest_route_along_[1-21]": {"hops_in_a_repeat": 10, "repeat_A": {"[-101]": 6.32, "[1-21]": 6.57}, "highest_hop": 4, "migration_barrier_eV": {"r²SCAN": 0.49, "PBEsol": 0.37, "RPBE": 0.51}}}], "result": {"in the perfect crystal": {"carried_in_r²SCAN_by": "H as an interstitial", "activation_energy_eV": {"r²SCAN": 0.36, "PBEsol": 0.4, "RPBE": 0.31}}, "along [-101]": {"carried_in_r²SCAN_by": "H as an interstitial", "activation_energy_eV": {"r²SCAN": 0.79, "PBEsol": 0.57, "RPBE": 0.81}}, "along [1-21]": {"carried_in_r²SCAN_by": "H as an interstitial", "activation_energy_eV": {"r²SCAN": 0.79, "PBEsol": 0.57, "RPBE": 0.81}}, "segregation_energy_eV_negative_if_bound": {"r²SCAN": -0.48, "PBEsol": -0.2, "RPBE": -0.6}, "easiest_top_over_the_lowest_state_in_the_perfect_crystal_eV": {"r²SCAN": 0.3, "PBEsol": 0.37, "RPBE": 0.21}, "easiest_direction_less_the_perfect_crystal_eV": {"r²SCAN": 0.43, "PBEsol": 0.17, "RPBE": 0.5}, "agreement": "The methods agree on the sign. In r²SCAN, PBEsol and RPBE the activation energy is higher along the interface. They span 0.33 eV, or 66% of the largest.", "with_the_segregation_energy_counted": {"about": "That difference plus the segregation energy is the change in the activation energy of the flux of H, while it's dilute and in equilibrium with the perfect crystal. A strongly bound one soon fills its sites, and then gains less.", "easiest_direction_less_the_perfect_crystal_eV": {"r²SCAN": -0.06, "PBEsol": -0.03, "RPBE": -0.1}, "agreement": "In r²SCAN and RPBE that flux has a lower activation energy along the interface. In PBEsol the difference is within 0.05 eV of zero. They span 0.07 eV, or 70% of the largest."}, "log10_rates": {"about": "The common logarithm of (kT/h) exp(−E/kT), per second, with that activation energy as E. The prefactor is assumed, and entropies and correlation are left out, so it may be off by a few powers of ten.", "at_100_C": {"easiest direction": {"r²SCAN": 2.2, "PBEsol": 5.2, "RPBE": 2.0, "spread": 3.2}, "perfect crystal": {"r²SCAN": 8.0, "PBEsol": 7.5, "RPBE": 8.7, "spread": 1.2}}, "at_400_C": {"easiest direction": {"r²SCAN": 7.2, "PBEsol": 8.9, "RPBE": 7.1, "spread": 1.8}, "perfect crystal": {"r²SCAN": 10.5, "PBEsol": 10.2, "RPBE": 10.8, "spread": 0.6}}}}, "structures": {"of": "H as an interstitial, at the interface, relaxed in r²SCAN", "cell_A": [[8.8487, 2.1895, 0.0], [-6.3205, 6.5684, 0.0], [0.0, 0.0, 24.6943]], "interface_at_z_A": 12.35, "symbols": "Cu Cu Cu Cu Cu Cu Cu Cu Cu Cu Cu Cu Cu C C C C C C C C C Si Si Si Si Si Si Si Si Si Cu Cu Cu Cu Cu Cu Cu Cu Cu Cu Cu Cu Cu Cu Cu Cu Cu Cu Cu Cu Cu Cu Cu Cu Cu Cu Cu Cu Cu Cu Cu Cu Cu Cu Cu Cu Cu Cu Cu Cu Cu Cu Cu Cu Cu Cu Cu Cu Cu Cu Cu Cu Cu Cu Cu Cu Cu Cu Cu Cu Cu Cu Cu Cu Cu Cu Cu Cu Cu Cu Cu Cu Cu Cu Cu Cu Cu Cu C C C C C C C C C Si Si Si Si Si Si Si Si Si C C C C C C C C C Si Si Si Si Si Si Si Si Si C C C C C C C C C Si Si Si Si Si Si Si Si Si H", "lowest_form_A": [[5.08, 4.35, 23.7], [3.79, 6.54, 23.66], [0.0, 0.0, 23.53], [-1.2, 2.2, 23.7], [-2.51, 4.33, 23.79], [-3.81, 6.51, 23.7], [1.3, 2.2, 23.66], [0.04, 4.42, 23.79], [-1.32, 6.58, 23.79], [3.76, 2.18, 23.7], [2.54, 4.41, 23.7], [1.23, 6.62, 23.7], [6.3, 2.21, 23.66], [4.63, 6.55, 20.83], [0.0, 0.0, 20.83], [1.68, 5.85, 20.83], [-2.1, 2.19, 20.83], [5.89, 1.47, 20.83], [-1.26, 5.11, 20.84], [3.79, 3.65, 20.83], [-3.38, 7.29, 20.83], [0.86, 2.93, 20.83], [-2.52, 3.89, 21.5], [-4.64, 6.06, 21.48], [3.36, 5.35, 21.5], [-0.4, 1.71, 21.48], [1.25, 7.56, 21.48], [0.43, 4.63, 21.5], [5.48, 3.18, 21.5], [-1.69, 6.81, 21.5], [2.54, 2.43, 21.5], [6.35, 3.66, 1.09], [5.06, 5.83, 1.1], [-5.05, 5.82, 1.05], [0.04, 1.45, 1.04], [-1.23, 3.64, 1.12], [-2.52, 5.83, 1.11], [2.56, 1.44, 1.08], [1.3, 3.64, 1.1], [0.01, 5.85, 1.11], [5.08, 1.48, 1.1], [3.81, 3.65, 1.1], [2.53, 5.84, 1.08], [1.28, 8.05, 1.04], [7.63, 2.92, 3.12], [-2.5, 2.92, 3.16], [-3.77, 5.1, 3.14], [1.3, 0.72, 3.12], [0.04, 2.9, 3.14], [-1.23, 5.11, 3.16], [-2.48, 7.3, 3.15], [2.57, 2.9, 3.15], [1.3, 5.1, 3.15], [0.04, 7.31, 3.14], [5.1, 2.93, 3.15], [3.82, 5.1, 3.15], [2.56, 7.3, 3.12], [-2.47, 4.38, 5.21], [-3.73, 6.56, 5.19], [1.32, 2.17, 5.2], [0.05, 4.36, 5.2], [-1.2, 6.56, 5.2], [3.86, 2.18, 5.2], [2.58, 4.36, 5.2], [1.32, 6.56, 5.19], [6.38, 2.19, 5.2], [5.11, 4.38, 5.21], [3.84, 6.56, 5.19], [0.06, -0.01, 5.18], [-1.21, 2.18, 5.2], [-1.2, 3.64, 7.27], [-2.44, 5.84, 7.26], [2.61, 1.44, 7.25], [1.33, 3.62, 7.25], [0.08, 5.82, 7.25], [5.14, 1.46, 7.26], [3.86, 3.64, 7.26], [2.6, 5.82, 7.24], [1.34, 8.02, 7.24], [6.38, 3.64, 7.27], [5.13, 5.84, 7.26], [-4.97, 5.83, 7.24], [0.07, 1.44, 7.25], [0.06, 2.88, 9.32], [-1.16, 5.1, 9.34], [-2.41, 7.3, 9.34], [2.61, 2.86, 9.3], [1.37, 5.04, 9.3], [0.09, 7.28, 9.28], [5.13, 2.92, 9.35], [3.89, 5.12, 9.3], [2.66, 7.3, 9.27], [7.65, 2.89, 9.32], [-2.46, 2.92, 9.35], [-3.67, 5.14, 9.32], [1.35, 0.72, 9.32], [1.27, 2.23, 11.38], [0.06, 4.3, 11.4], [-1.1, 6.5, 11.43], [3.89, 2.15, 11.48], [2.76, 4.28, 11.29], [1.43, 6.55, 11.17], [6.39, 2.06, 11.37], [5.18, 4.35, 11.48], [4.01, 6.6, 11.35], [0.08, -0.02, 11.34], [-1.27, 2.13, 11.38], [-2.4, 4.43, 11.42], [-3.68, 6.66, 11.37], [-0.44, 8.02, 13.27], [3.77, 3.67, 13.23], [2.94, 0.76, 13.28], [1.67, 5.83, 13.48], [0.81, 2.95, 13.27], [-0.01, 0.01, 13.32], [-1.27, 5.12, 13.24], [6.71, 4.39, 13.27], [-4.22, 4.39, 13.29], [1.25, 7.58, 13.91], [5.46, 3.16, 13.87], [-1.7, 6.82, 13.89], [3.41, 5.35, 13.93], [2.5, 2.46, 13.86], [-4.65, 6.1, 13.88], [0.37, 4.6, 13.96], [-0.44, 1.71, 13.87], [-2.54, 3.9, 13.88], [5.47, 3.17, 15.78], [3.38, 5.35, 15.82], [2.52, 2.45, 15.78], [1.25, 7.54, 15.8], [0.4, 4.62, 15.83], [-0.44, 1.71, 15.79], [-1.69, 6.82, 15.79], [-2.53, 3.9, 15.79], [-4.64, 6.09, 15.79], [7.15, 2.68, 16.42], [5.06, 4.87, 16.43], [4.2, 1.95, 16.41], [2.95, 7.07, 16.42], [2.1, 4.14, 16.43], [1.25, 1.23, 16.41], [-0.01, 6.33, 16.43], [-0.86, 3.4, 16.44], [-2.96, 5.6, 16.42], [5.06, 4.86, 18.32], [2.95, 7.06, 18.31], [2.1, 4.14, 18.32], [7.16, 2.68, 18.31], [-0.01, 6.33, 18.32], [-0.85, 3.41, 18.32], [4.2, 1.95, 18.31], [-2.95, 5.6, 18.31], [1.26, 1.22, 18.31], [-2.1, 2.19, 18.94], [4.63, 6.57, 18.94], [3.79, 3.65, 18.94], [-0.0, 0.0, 18.93], [1.68, 5.85, 18.94], [0.84, 2.92, 18.94], [5.89, 1.47, 18.94], [-1.27, 5.11, 18.95], [-3.38, 7.3, 18.94], [1.69, 5.46, 12.41]], "top_of_the_easiest_route_A": [[5.08, 4.35, 23.7], [3.79, 6.54, 23.66], [0.0, 0.0, 23.53], [-1.2, 2.2, 23.7], [-2.51, 4.33, 23.79], [-3.81, 6.51, 23.7], [1.3, 2.2, 23.66], [0.04, 4.42, 23.79], [-1.32, 6.58, 23.79], [3.76, 2.18, 23.7], [2.54, 4.41, 23.7], [1.23, 6.62, 23.7], [6.3, 2.21, 23.66], [4.63, 6.55, 20.83], [0.0, 0.0, 20.83], [1.68, 5.85, 20.83], [-2.1, 2.19, 20.83], [5.89, 1.47, 20.83], [-1.26, 5.11, 20.84], [3.79, 3.65, 20.83], [-3.38, 7.29, 20.83], [0.86, 2.93, 20.83], [-2.52, 3.89, 21.5], [-4.64, 6.06, 21.48], [3.36, 5.35, 21.5], [-0.4, 1.71, 21.48], [1.25, 7.56, 21.48], [0.43, 4.63, 21.5], [5.48, 3.18, 21.5], [-1.69, 6.81, 21.5], [2.54, 2.43, 21.5], [6.32, 3.67, 1.09], [5.03, 5.83, 1.1], [-5.08, 5.83, 1.05], [0.01, 1.45, 1.05], [-1.26, 3.65, 1.12], [-2.54, 5.83, 1.12], [2.53, 1.45, 1.08], [1.28, 3.64, 1.11], [-0.01, 5.85, 1.12], [5.05, 1.48, 1.11], [3.79, 3.65, 1.1], [2.51, 5.84, 1.09], [1.25, 8.05, 1.05], [7.58, 2.92, 3.12], [-2.54, 2.92, 3.16], [-3.82, 5.11, 3.14], [1.25, 0.72, 3.12], [-0.0, 2.91, 3.15], [-1.27, 5.11, 3.16], [-2.53, 7.3, 3.16], [2.53, 2.91, 3.16], [1.25, 5.1, 3.16], [-0.0, 7.31, 3.16], [5.05, 2.93, 3.16], [3.77, 5.11, 3.16], [2.51, 7.3, 3.12], [-2.55, 4.38, 5.21], [-3.81, 6.57, 5.19], [1.26, 2.18, 5.2], [-0.02, 4.37, 5.21], [-1.27, 6.57, 5.22], [3.79, 2.19, 5.21], [2.51, 4.36, 5.22], [1.25, 6.56, 5.21], [6.32, 2.2, 5.21], [5.04, 4.38, 5.22], [3.77, 6.56, 5.2], [-0.02, 0.0, 5.18], [-1.28, 2.19, 5.2], [-1.31, 3.66, 7.27], [-2.55, 5.86, 7.27], [2.53, 1.47, 7.25], [1.24, 3.64, 7.27], [-0.01, 5.83, 7.28], [5.06, 1.46, 7.28], [3.77, 3.64, 7.29], [2.51, 5.82, 7.27], [1.26, 8.02, 7.26], [6.3, 3.66, 7.28], [5.02, 5.84, 7.27], [-5.08, 5.82, 7.23], [-0.02, 1.46, 7.24], [-0.12, 2.98, 9.3], [-1.3, 5.14, 9.35], [-2.5, 7.33, 9.35], [2.5, 2.91, 9.36], [1.25, 5.09, 9.35], [0.02, 7.29, 9.34], [5.04, 2.92, 9.36], [3.76, 5.1, 9.35], [2.52, 7.28, 9.32], [7.54, 2.91, 9.32], [-2.6, 2.94, 9.35], [-3.79, 5.11, 9.33], [1.3, 0.62, 9.24], [1.14, 2.34, 11.49], [-0.1, 4.42, 11.43], [-1.24, 6.59, 11.44], [3.75, 2.24, 11.49], [2.53, 4.43, 11.48], [1.33, 6.52, 11.38], [6.3, 2.11, 11.39], [5.01, 4.37, 11.48], [3.88, 6.64, 11.38], [-0.01, 0.01, 11.34], [-1.43, 2.19, 11.38], [-2.55, 4.47, 11.44], [-3.77, 6.71, 11.38], [-0.41, 8.02, 13.28], [3.8, 3.65, 13.25], [2.97, 0.75, 13.29], [1.71, 5.83, 13.28], [0.85, 2.93, 13.34], [0.01, 0.01, 13.33], [-1.25, 5.11, 13.23], [6.74, 4.38, 13.3], [-4.19, 4.39, 13.28], [1.28, 7.54, 13.88], [5.49, 3.15, 13.88], [-1.68, 6.81, 13.9], [3.39, 5.36, 13.88], [2.54, 2.44, 13.9], [-4.62, 6.1, 13.88], [0.43, 4.64, 13.9], [-0.42, 1.7, 13.89], [-2.52, 3.89, 13.89], [5.48, 3.16, 15.79], [3.38, 5.36, 15.78], [2.54, 2.44, 15.8], [1.27, 7.54, 15.79], [0.42, 4.63, 15.8], [-0.42, 1.71, 15.8], [-1.68, 6.81, 15.8], [-2.52, 3.9, 15.79], [-4.62, 6.09, 15.79], [7.17, 2.68, 16.41], [5.07, 4.87, 16.41], [4.22, 1.95, 16.42], [2.96, 7.06, 16.41], [2.12, 4.14, 16.42], [1.27, 1.22, 16.41], [0.01, 6.33, 16.42], [-0.84, 3.41, 16.42], [-2.94, 5.6, 16.42], [5.07, 4.86, 18.31], [2.96, 7.06, 18.31], [2.11, 4.14, 18.31], [7.17, 2.68, 18.31], [0.0, 6.33, 18.32], [-0.83, 3.41, 18.32], [4.22, 1.95, 18.31], [-2.94, 5.59, 18.32], [1.27, 1.22, 18.31], [-2.1, 2.19, 18.94], [4.64, 6.56, 18.94], [3.8, 3.65, 18.94], [0.0, 0.0, 18.93], [1.69, 5.85, 18.94], [0.85, 2.92, 18.94], [5.9, 1.47, 18.94], [-1.26, 5.11, 18.94], [-3.37, 7.3, 18.94], [0.74, 1.85, 10.06]]}, "run_times": ["search for forms and paths on the learned potential PET-MAD, 14 runs (108 to 164 atoms): 2 to 319 s each on 8 vCPUs (AMD EPYC, Intel Xeon).", "search for forms and paths on the learned potential PET-MAD (164 atoms): 6,178 s on 16 vCPUs (AMD EPYC).", "force constants on the learned potential PET-MAD, from which DFT's optimiser starts, 10 runs (163 to 164 atoms): 46 to 306 s each on 8 vCPUs (AMD EPYC, Intel Xeon).", "r²SCAN relaxations of forms, paths and saddles in the DFT code, 13 runs (163 to 164 atoms): 16 to 139 s each on one H100.", "r²SCAN single point, with a search for lower electronic states, in the DFT code, 17 runs (108 to 164 atoms): 42 to 66 s each on one H100.", "PBEsol stresses of the perfect crystal, for its lattice, in the DFT code (1 atoms): 4 s on 16 vCPUs (AMD EPYC).", "PBEsol single point, with a search for lower electronic states, in the DFT code, 9 runs (108 to 164 atoms): 22 to 37 s each on one H100.", "RPBE stresses of the perfect crystal, for its lattice, in the DFT code (1 atoms): 5 s on 16 vCPUs (AMD EPYC).", "RPBE single point, with a search for lower electronic states, in the DFT code, 9 runs (108 to 164 atoms): 26 to 35 s each on one H100.", "r²SCAN single point, with a search for lower electronic states, in the DFT code, 5 runs (108 to 163 atoms): 494 to 1,191 s each on 16 vCPUs (AMD EPYC, Intel Xeon).", "r²SCAN relaxations of forms, paths and saddles in the DFT code, 4 runs (108 to 109 atoms): 180 to 434 s each on 8 vCPUs (AMD EPYC, AMD EPYC 9755).", "PBEsol single point, with a search for lower electronic states, in the DFT code, 2 runs (109 atoms): 425 to 431 s each on 16 vCPUs (AMD EPYC 9755).", "RPBE single point, with a search for lower electronic states, in the DFT code, 2 runs (109 atoms): 459 to 917 s each on 16 vCPUs (Intel Xeon 6975P-C, Intel Xeon Platinum 8375C)."]}